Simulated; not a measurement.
{"formula": "Ba2AgP3", "space_group": "Fmmm", "property": "magnetic ground state among collinear orders", "method": {"name": "r²SCAN+rVV10", "program": "dft", "known_error": "On metals with no moment on V to Ni or in an f shell in our tests, it told rightly whether a magnet has a net moment or is an antiferromagnet in 4 of 7, gave moments to 7 of 18 that have no magnetic order, and made weak magnets' moments several times too large. Its competing phases and elements may have used any of our builds. Put on one zero, their energies agreed within 0.13 meV per atom in nine of ten, but about one magnetic run in fifty ended in another state."}, "notes": ["The moments are spins alone, and a site's is that within a sphere whose radius is about 0.4 of its atom's shortest bond.", "A label such as P1 counts that element's sites, in the structure's order."], "caution": "Some of these results are doubtful; see the notes after them.", "values": {"magnetic_order": "antiferromagnetic", "kind_of_order_is_decided_in_this_method": true, "net_moment_μB_per_formula_unit": 0.0, "site_moments_μB": {"Ag": [0.03, -0.03], "P1": [0.16, -0.16], "P2": [0.03, -0.03]}, "list_of_orders": [{"order": "the ground state's order (spins opposed in all of the P1–P1 pairs at 4.88 Å, none at 5.24 Å and none at 5.39 Å)", "energy_meV_per_magnetic_atom": -15.8}, {"order": "parallel spins", "energy_meV_per_magnetic_atom": 0}, {"order": "spins opposed in none of the P1–P1 pairs at 4.88 Å, all at 5.24 Å and none at 5.39 Å", "energy_meV_per_magnetic_atom": 0.1}, {"order": "spins opposed in half of the P1–P1 pairs at 4.88 Å, half at 5.24 Å and none at 5.39 Å", "energy_meV_per_magnetic_atom": 16.0}]}, "structure": {"cell": {"a": 8.765, "b": 9.543, "c": 15.084}, "sites": [["Ba", "8f", 0.25, 0.25, 0.25], ["Ba", "8g", 0.2142, 0, 0], ["Ag", "8i", 0, 0, 0.3379], ["P", "8i", 0, 0, 0.1785], ["P", "16m", 0, 0.2118, 0.4296]], "relaxed_in": "r²SCAN+rVV10", "starting_structure": "a guess, made by putting other elements into a known structure and scaling its cell"}, "ground_state": {"method": "r²SCAN+rVV10", "program": "dft", "energy_above_hull_meV_per_atom": 148}, "notes_on_the_results": {"notes": ["By their coarse meshes of k-points, the list's energies can be several meV off.", "Spins are opposed in all of the P1–P1 pairs at 4.88 Å and in none at 5.24 Å. Each spin is spread over several atoms or lies between them. The spin density's absolute value adds up to 0.55 μB per formula unit, and the moments within atomic spheres, without their signs, to 0.24. The state that counts as parallel spins has a net moment of 0.34 μB per formula unit. DFT often gives a metal weak moments that the real one lacks, so this one's may not be real.", "This is the lowest state found from 14 collinear starts. The list's distances and energies, per magnetic atom, are from rougher runs with fewer k-points, on the structure relaxed from parallel spins. With the full k-points, and relaxed only where that promised a gain, this state lies 5.7 meV per magnetic atom below parallel spins. Relaxing this order promised next to no gain, so its structure is the one to which the parallel start relaxed. The list leaves out the starts that lost their opposed spins, or that were compared only on other k-points, and some higher states. On the structure relaxed from parallel spins, this order lies 5.7 meV per magnetic atom below them with the full k-points, and 5.4 below them with a finer mesh. The atoms that count as magnetic here are 1/3 of the P."]}}